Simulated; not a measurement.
{"property": "how strain changes a point defect's energies", "host": "anatase TiO2", "formula": "TiO2", "defect": "Cu on a site of Ti", "symbol": "Cu_Ti", "method": "Plane-wave PAW DFT, in a supercell of 162 sites with one k-point away from Γ, Gaussian smearing of 0.01 eV and no symmetry, at 0 K and without vibrations, dispersion or spin–orbit coupling. Each charge starts from its own lowest site, structure and spin, which a search of many sites, rebonded shapes and random moves had found in r²SCAN and HSE06, without strain. HSE06 relaxed the atoms to 0.005 eV/Å without strain, and to 0.01 at each strain of the series. DD-r²SCAN and r²SCAN each moved the atoms again, without strain. Each method has its own lattice and elastic constants, and its cutoff's middle is 510 eV in HSE06, 570 eV in DD-r²SCAN and 570 eV in r²SCAN. DD-r²SCAN is a dielectric-dependent global hybrid on r²SCAN, whose 16.6% of exact exchange is the inverse of r²SCAN's optical permittivity. Each relaxed cell was searched for lower electronic states, with an open shell's net spin held. A strained one starts from the unstrained structure and magnetic order, so another form may come lower under strain. Dipoles come from the stress less the perfect supercell's, averaged over the defect's own symmetry. Charged formation energies have Kumagai and Oba's correction, with r²SCAN's static permittivity and its slope in the strain. Their dipoles take the band edge's own slope, in place of the program's estimated offset.", "known_error": "Against measurements, and as a share of their mean size, HSE06 missed the volumes of 12 dopants in Si, Ge, GaAs and diamond by 20% on average, the pressure shifts of 16 levels in Si, Ge, GaAs and InP by 19%, and the traceless dipoles of 6 defects in Si and diamond by 26%, with every clear sign right. Most of those levels' shifts are largely the band's own. No other host was checked, and so no oxide or nitride.", "definitions": "Strain and stress are positive in tension. The conventional cell's a lies along x and its b in the plane of x and y, and tensors are listed as xx, yy, zz, yz, xz and xy. The elastic dipole is minus the formation energy's slope in the strain, with the atoms' chemical potentials fixed. The relaxation volume is that energy's slope in the pressure, where 1 Å³ is 6.24 meV/GPa. It's the crystal's change of volume at a fixed number of sites. An atom's listed neighbours are only its nearest, and may leave out bonds that are over about a tenth longer. A charged defect's values depend on where its electrons go, and have the Fermi level tied to the valence band's top unless they name the conduction band. Where a strain splits either edge, dipoles and slopes take its mean, while the series takes the highest valence state and the lowest conduction one. Under biaxial strain the crystal is a film on the named plane with a free face, and under uniaxial stress a bar along the named direction with free sides, both by linear elasticity. Planes or directions that are alike in HSE06 are listed apart where another method tells them apart. They may be alike only by chance. Otherwise that method's state has less symmetry, or a slight distortion was averaged away in HSE06, and then which of them is singled out is arbitrary. The values hold only for the printed form and its copies under the host's symmetry. Any form on an unlike site or along an unlike bond wasn't strained, though it can lie close in energy and have slopes of the other sign.", "notes": ["This host's static permittivity grows quickly under tension, and its inverse is extrapolated linearly, so charged states' values there are less sure.", "By the search it can also take the charge 0, +1 and +2, at which it wasn't strained.", "All the methods share a supercell and k-point that needn't have the host's symmetry. Where an unpaired electron has nearly equal orbitals to choose from, that can pick one or turn the dipole."], "host_crystal": {"space_group": "I4_1/amd", "a_b_c_Å": {"HSE06": [3.759, 3.759, 9.586], "DD-r²SCAN": [3.758, 3.758, 9.541], "r²SCAN": [3.777, 3.777, 9.581]}, "volume_per_atom_Å3": {"HSE06": 11.29, "DD-r²SCAN": 11.23, "r²SCAN": 11.39}, "bulk_modulus_GPa": {"HSE06": 201, "DD-r²SCAN": 204, "r²SCAN": 189}, "elastic_constants_in_HSE06_GPa": {"C11": 371, "C12": 164, "C13": 159, "C33": 227, "C44": 53, "C66": 67}, "band_gap_eV": {"HSE06": 3.71, "DD-r²SCAN": 4.0, "r²SCAN": 2.52}, "gap_under_pressure_meV_per_GPa": {"HSE06": -1.3, "DD-r²SCAN": -1.5, "r²SCAN": -3.4}, "dipole_to_add_per_unit_charge_for_the_conduction_band_in_HSE06_eV": [3.4, 3.4, -2.6, 0.0, 0.0, 0.0]}, "states": [{"charge": -1, "net_spin_μB": 2, "structure_in_HSE06": {"point_group_within_0.04_Å": "-42m", "in_words": "One Cu has 6 O at 1.95 to 1.98 Å, and lies on a site of Ti, which in the perfect crystal has 6 neighbours at a mean 1.94 Å. The largest moments, in μB, are 1.12 on Cu, 0.16 on O, 0.16 on O and 0.11 on O.", "nearest_atoms_Å": ["Cu 0.00 0.00 0.00", "O 1.91 0.00 0.41", "O 0.00 -1.91 -0.41", "O -1.91 0.00 0.41", "O 0.00 1.91 -0.41", "O 0.00 0.00 -1.98", "O 0.00 0.00 1.98"]}, "Bader_charges_and_volumes_in_HSE06": "Cu +1.60 e and 7.5 Å³; the perfect host's O -1.23 e and 13.6 Å³; the perfect host's Ti +2.45 e and 6.8 Å³", "elastic_dipole_eV": {"HSE06": [1.6, 1.6, -2.4, 0.0, 0.0, 0.0], "DD-r²SCAN": [0.9, 0.9, -3.1, 0.0, 0.0, 0.0], "r²SCAN": [1.2, 1.2, -2.5, 0.0, 0.0, 0.0]}, "relaxation_volume_Å3": {"HSE06": -0.7, "DD-r²SCAN": -1.2, "r²SCAN": -1.1}, "relaxation_volume_with_the_Fermi_level_at_the_conduction_band_Å3": {"HSE06": -0.5, "DD-r²SCAN": -1.0, "r²SCAN": -0.5}, "slopes_of_the_formation_energy": {"meV_per_%_of_biaxial_strain": {"(0 0 1)": {"HSE06": -65, "DD-r²SCAN": -61, "r²SCAN": -60}}, "meV_per_%_of_strain_under_uniaxial_stress": {"[1 0 0]": {"HSE06": -26, "DD-r²SCAN": -24, "r²SCAN": -24}}}}, {"charge": -2, "net_spin_μB": 1, "structure_in_HSE06": {"point_group_within_0.04_Å": "-42m", "in_words": "One Cu has 4 O at 1.96 Å and 2 O at 2.29 Å, and lies on a site of Ti, which in the perfect crystal has 6 neighbours at a mean 1.94 Å. The host's other largest moves are O by 0.31 Å and O by 0.31 Å. The largest moments, in μB, are 0.78 on Cu.", "nearest_atoms_Å": ["Cu 0.00 0.00 0.00", "O -1.90 0.00 0.48", "O 0.00 1.90 -0.48", "O 1.90 0.00 0.48", "O 0.00 -1.90 -0.48", "O 0.00 0.00 -2.29", "O 0.00 0.00 2.29"]}, "Bader_charges_and_volumes_in_HSE06": "Cu +1.35 e and 8.8 Å³", "elastic_dipole_eV": {"HSE06": [6.8, 6.8, 2.7, 0.0, 0.0, 0.0], "DD-r²SCAN": [5.7, 6.6, 2.0, 0.0, 0.0, 0.0], "r²SCAN": [5.4, 4.8, 1.2, 0.0, 0.0, 0.0]}, "relaxation_volume_Å3": {"HSE06": 3.4, "DD-r²SCAN": 2.8, "r²SCAN": 2.2}, "relaxation_volume_with_the_Fermi_level_at_the_conduction_band_Å3": {"HSE06": 3.8, "DD-r²SCAN": 3.3, "r²SCAN": 3.3}, "slopes_of_the_formation_energy": {"meV_per_%_of_biaxial_strain": {"(0 0 1)": {"HSE06": -97, "DD-r²SCAN": -95, "r²SCAN": -84}}, "meV_per_%_of_strain_under_uniaxial_stress": {"[1 0 0]": {"HSE06": -39, "DD-r²SCAN": -33, "r²SCAN": -38}, "[0 1 0]": {"HSE06": -39, "DD-r²SCAN": -44, "r²SCAN": -30}}}}], "levels": [{"transition": "(-1/-2)", "above_the_valence_band_eV": {"HSE06": 1.67, "DD-r²SCAN": 2.03, "r²SCAN": 1.43}, "growth_of_its_distance_from_the_valence_band_meV_per_GPa": {"HSE06": 26, "DD-r²SCAN": 25, "r²SCAN": 20}, "growth_of_its_distance_from_the_conduction_band_meV_per_GPa": {"HSE06": -27, "DD-r²SCAN": -27, "r²SCAN": -24}}], "agreement_of_the_methods": "Each of the defect's volumes and slopes has 3 methods. Of the 11 that aren't close to zero, they agree on every sign, and their range is a median 16% of the largest size. They agree on the order of the charges' volumes.", "series_in_HSE06": {"hydrostatic_pressure": {"volume_change_%": [-1.5, 0.0, 1.5], "pressure_GPa": [3.09, 0.0, -2.93], "band_gap_eV": [3.703, 3.708, 3.711], "charge_-1": {"change_in_formation_energy_meV": [-16, 0, 9], "mean_distance_from_Cu_to_its_6_nearest_O_Å": [1.951, 1.963, 1.975]}, "charge_-2": {"change_in_formation_energy_meV": [59, 0, -72], "mean_distance_from_Cu_to_its_4_nearest_O_Å": [1.945, 1.958, 1.971]}, "(-1/-2)_above_the_valence_band_eV": [1.741, 1.666, 1.585]}, "biaxial_strain_on_(0 0 1)": {"strain_%": [-2.0, -1.0, 0.0, 1.0, 2.0], "stress_GPa": [-6.25, -3.12, 0.0, 3.17, 6.36], "volume_change_per_unit_strain": 0.6, "band_gap_eV": [3.934, 3.819, 3.708, 3.61, 3.522], "rise_of_the_valence_top_beyond_its_mean_slope_meV": [-16, -7, 0, -5, -17], "charge_-1": {"change_in_formation_energy_meV": [140, 70, 0, -63, -126], "mean_distance_from_Cu_to_its_6_nearest_O_Å": [1.948, 1.955, 1.963, 1.971, 1.979]}, "charge_-2": {"change_in_formation_energy_meV": [197, 105, 0, -99, -204], "mean_distance_from_Cu_to_its_4_nearest_O_Å": [1.925, 1.941, 1.958, 1.976, 1.994]}, "(-1/-2)_above_the_valence_band_eV": [1.723, 1.7, 1.666, 1.63, 1.588]}, "uniaxial_stress_along_[1 0 0]": {"strain_%": [-1.0, 0.0, 1.0], "stress_GPa": [-2.52, 0.0, 2.47], "volume_change_per_unit_strain": 0.24, "band_gap_eV": [3.755, 3.708, 3.671], "rise_of_the_valence_top_beyond_its_mean_slope_meV": [-5, 0, -3], "charge_-1": {"change_in_formation_energy_meV": [30, 0, -24], "mean_distance_from_Cu_to_its_6_nearest_O_Å": [1.96, 1.963, 1.966]}, "charge_-2": {"change_in_formation_energy_meV": [45, 0, -39], "mean_distance_from_Cu_to_its_4_nearest_O_Å": [1.953, 1.958, 1.97]}, "(-1/-2)_above_the_valence_band_eV": [1.68, 1.666, 1.651]}}, "run_times": ["HSE06 relaxation and search for lower states of the perfect supercell, in the DFT code (162 atoms): 39 s on one H200.", "HSE06 relaxation and search for lower states, in the DFT code, 2 runs (162 atoms): 42 to 43 s each on one H200.", "HSE06 relaxations and searches for lower states under strain of the perfect supercell, in the DFT code, 3 runs (162 atoms): 61 to 113 s each on one H200.", "HSE06 relaxations and searches for lower states under strain, in the DFT code, 2 runs (162 atoms): 200 to 244 s each on one H200.", "DD-r²SCAN relaxation and search for lower states of the perfect supercell, in the DFT code (162 atoms): 51 s on one H200.", "DD-r²SCAN relaxation and search for lower states, in the DFT code, 2 runs (162 atoms): 46 to 65 s each on one H200.", "r²SCAN relaxation and search for lower states of the perfect supercell, in the DFT code (162 atoms): 199 s on 8 vCPUs (AMD EPYC).", "r²SCAN relaxation and search for lower states, in the DFT code, 2 runs (162 atoms): 362 to 787 s each on 8 vCPUs (AMD EPYC)."]}